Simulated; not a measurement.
{"formula": "Sr3In4", "space_group": "Immm", "property": "orbital make-up of the electronic states", "method": {"name": "r²SCAN, with Löwdin's projections of the states", "program": "our DFT code", "known_error": "In our tests on 61 crystals, our DFT code and VASP agreed within 0.05 eV on a centre and 1 point on a share nine times in ten, but another choice of orbitals often changes a share by 10 to 60% of itself, and typically moves a centre by 0.1 eV, or by 0.3 for an early metal's d and 0.7 for a metal's p."}, "notes": ["Our DFT code projects the states on free atoms' orbitals, made orthogonal by Löwdin's method, and our own script averages over energy, so counts and shares are approximate.", "A shell's centre is the mean energy of the middle 80% of its filled states, over all its element's atoms, and its marks are the means around their 10% and 90% points. Its count includes its share of the bonds, so a formally empty shell has one too.", "Energies are from the Fermi level, and states are counted down to −17 eV. A shell may have gaps between its marks, so its centre is a mean and needn't be a level. Weight in a distant band can pull a mark far out, and the centre too.", "Densities of states are of both spins, and are converged to about 5%, except beside narrow peaks and in dips. Those at the Fermi level are averaged over about 0.1 eV, so beside a steep edge they take in its tail.", "The rest of the states lies in shells that aren't named, such as most elements' outer s, or in no orbital, as between the atoms. Most metals' empty p shells aren't projected on, so their neighbours' counts and shares take in part of that weight.", "The empty d shell of Sr is projected on for the shares, and not for the counts.", "The d shell of Sr is wide enough to take in part of the neighbours' states, so its weight at the Fermi level can be too high.", "These states are calculated without spin–orbit coupling, which would split In 5p."], "values": {"filled_shells": {"In 5s": {"electrons_per_atom": 1.3, "centre_eV": -5.52, "lower_mark_eV": -7.3, "upper_mark_eV": -2.5}, "In 5p": {"electrons_per_atom": 2.7, "centre_eV": -1.79, "lower_mark_eV": -5.3, "upper_mark_eV": -0.4}}, "states_at_the_fermi_level_per_eV_per_atom": 0.42, "mean_states_per_eV_per_atom_in_ranges_from_the_fermi_level": {"−1.5 to 0 eV": 0.62, "−0.3 to 0 eV": 0.46, "0 to 0.3 eV": 0.43, "0 to 1.5 eV": 0.61}, "shares_at_the_fermi_level_percent": {"In 5p": 53, "Sr 4d": 39, "In 5s": 3, "the rest": 5}, "states_at_the_fermi_level_per_eV_per_atom_of_its_element": {"Sr 4d": 0.39, "In 5s": 0.021, "In 5p": 0.39}}, "structure": {"cell": {"a": 4.398, "b": 4.931, "c": 21.609}, "sites": [["Sr", "2a", 0, 0, 0], ["Sr", "4j", 0.5, 0, 0.3107], ["In", "4i", 0, 0, 0.4339], ["In", "4j", 0.5, 0, 0.142]], "relaxed_in": "r²SCAN", "starting_structure": "a guess, made by putting other elements into a known structure and scaling its cell"}, "ground_state": {"method": "r²SCAN", "program": "our DFT code", "energy_above_hull_meV_per_atom": 33, "magnetic_order": "none"}, "notes_on_the_results": {"notes": ["Within 1.5 eV of the Fermi level the density of states, per eV and atom and averaged over about 0.1 eV, is highest (0.89) at −0.95 eV. It stays above half of that from −1.98 to −0.08 eV, which reaches beyond those 1.5 eV. Within 1.5 eV of the Fermi level it is lowest (0.42) at the Fermi level."]}, "run_times": {"this_property": ["Our DFT code, r²SCAN single point with density of states, 2 runs (7 atoms, 8×8×8 k-mesh, 15×15×15 k-mesh for the density of states): 36 to 41 s each on 16 vCPUs (AMD EPYC).", "Of these, the runs added for the analysis of the shells (methods run: r²SCAN) used 11 vCPU-minutes.", "Of these, the runs added for the analysis of the Fermi level (methods run: r²SCAN) used 9.6 vCPU-minutes.", "A calculation may also rest on runs that weren't added for it."]}}